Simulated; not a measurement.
{"property": "local vibrational modes of a defect", "host": "monoclinic ZrO₂", "formula": "ZrO2", "defect": "C on a site of O paired with Ca on a site of Zr", "symbol": "C_O–Ca_Zr", "charge": "-1", "space_group_of_the_host": "P2_1/c", "series": ["Local modes of C on a site of O paired with another defect, in monoclinic ZrO₂", "Local modes of C_O–Ca_Zr in monoclinic ZrO₂, by charge", "Local modes of C_O–Ca_Zr(-1) across hosts"], "method": "Every value is calculated by DFT, and not measured, in the plane-wave PAW program VASP 6.6.1, and is in the meta-GGA r²SCAN unless it's under another method's name. The cell has 72 sites, on the lattice of r²SCAN in our DFT code, with one mean-value k-point, a cutoff of 500 eV and the PAW files C_GW_new, Ca_sv_GW, O_GW_new and Zr_sv_GW. Its charge has a uniform background, and its forces no correction for that. Each run began with a rough one in PBEsol, from neutral atoms, whose mismatch in charge can set off a BRMIX warning there. The form and spin that it starts from were the lowest at this charge in HSE06, in a search of many sites, shapes and spins in our DFT code, on an earlier build, in which this charge is stable for some Fermi levels. That leaves out states whose carrier spreads into the host's bands. Such a search misses a lower form in about 4% of cases. r²SCAN relaxed that start, and moved the light atom (C#1) by ±0.02 Å along three axes. The other force constants began as the perfect supercell's in r²SCAN, with guessed springs for new bonds. Those that a local mode needs were then calculated, by further moves along it, until at least 95% of it lay along calculated moves. That analysis is by our own code. To compare methods, the screened hybrid HSE06 and the GGAs PBEsol and RPBE were each set to relax the defect in that cell, and to move it there along the highest of those modes, up to three (only the highest of a degenerate set), allowing for a small change in their shape. All keep that one lattice. Each method's own would change its values. There is no dispersion term, spin–orbit coupling, temperature or zero-point expansion of the lattice.", "lab_check": "For modes of heavier atoms, r²SCAN passed a check against 45 measured lines in semiconductors, with none in an oxide. It found no mode for one. Its harmonic values of the rest were 2.0% off on average and 9% at worst, and its changes between defects in one host were 8% off, with the right sign in 269 of the 270 that were over 3%. HSE06 was about 2% off, and PBEsol and RPBE 3 to 4% too low. Over both H and heavier atoms, 45 isotope shifts were 4.6% off. Most of the measured lines were read in abstracts, reviews and tables, and no mode in a gap of the host's bands was among them.", "known_error": "In 95 defects in oxides, nitrides and other crystals with wide gaps, a cell of about twice this size changed local modes by 0.5% on average and 2.6% at most, but for one that relaxed otherwise. A 2×2×2 k-mesh changed those of about 120 defects by 0.2% on average and 3% at most. Harder PAW files at 950 eV changed 115 defects' modes by 0.5% on average and 7% at most. Moving every atom changed three defects' by at most 0.2%. A mode near a band's edge can count as local in one cell and not in another, and one can be missed if it's weakly localised, above all in a gap, or if it lies mostly on a displaced neighbour. Under 1,000 cm⁻¹ HSE06's values, which come from its forces, are now and then rough. ", "definitions": "A local mode here lies outside the perfect crystal's phonon bands (over 1% above their top, or in a gap and 2.5% clear of them), and has at least 30% of its kinetic energy on the light atoms and their neighbours. The defect's other atoms may have modes of their own, which are given apart, and only where they were calculated and lie over 2% above the bands. The point group is that of the atoms within about 3 Å of the defect, to 0.05 Å. Modes that it makes degenerate are given as one, at their mean, since the cell's shape and its k-points can split them, and can lower the point group too. Wavenumbers are harmonic unless they're called anharmonic, and are for each element's commonest isotope. Whether a mode shows in infrared absorption or Raman scattering isn't calculated. A light atom's force constants and own wavenumbers are with every other atom held, along its three principal axes, and aren't lines of a spectrum. Its quartiles are those of the wavenumbers among which its kinetic energy along that axis is shared once all atoms move. Inside the host's bands these are rough, since they rest mostly on the perfect crystal's force constants, and are no sharp lines. A small v is a vacancy.", "structure_in_r²SCAN": {"shape": "One C lies 0.99 Å from a 3-fold site of O, with 1 O at 1.44 Å and 2 Zr at 2.17 to 2.24 Å. One Ca lies on a 7-fold site of Zr, with 6 O at 2.19 to 2.41 Å. Those two atoms are 3.06 Å apart.", "point_group": "C1", "atoms_Å": {"C#1": "0.000 0.000 0.000", "O#2": "0.134 0.621 -1.293", "Zr#3": "1.290 1.715 0.300", "Zr#4": "-1.866 -1.075 0.617", "Ca#5": "0.721 -0.633 2.904"}, "largest_force_left_eV/Å": 0.007}, "electrons_in_r²SCAN": {"net_spin_μB": 1, "moments_in_the_atoms'_spheres_μB": {"C#1": 0.4, "O#2": 0.06}, "least_gap_within_one_spin_at_the_k_point_eV": 1.64, "energies_of_other_net_spins_above_it_unrelaxed_eV": {"3 μB": 2.53}}, "top_of_the_host's_phonon_bands_in_r²SCAN": "806 cm⁻¹, from the force constants of a perfect cell of 144 sites. Those lack the long-range field of the longest longitudinal optical waves, which may lie higher, or in a gap. Without that field a gap among the optical bands can also close, and a mode in it then isn't listed.", "local_modes": [{"r²SCAN_wavenumber_cm⁻¹": 922, "degeneracy": 1, "lies": "14% above the host's phonon bands", "motion": "It mainly stretches O#2–C#1.", "shares_of_its_kinetic_energy": {"C#1": 0.67, "O#2": 0.29}, "moves_for_a_longest_of_1": {"C#1": "-0.39 -0.62 0.68", "O#2": "-0.02 0.24 -0.52"}, "changes_of_bonds_with_those_moves": {"C#1–O#2": 1.48, "C#1–Zr#3": 0.66, "C#1–Zr#4": -0.84}, "isotopes_in_r²SCAN": [{"change": "¹³C in place of ¹²C at C#1", "wavenumber_cm⁻¹": 898, "shift_cm⁻¹": -23.8}, {"change": "¹⁸O in place of ¹⁶O at O#2", "wavenumber_cm⁻¹": 907, "shift_cm⁻¹": -14.7}], "by_method_cm⁻¹": {"r²SCAN": 922, "HSE06": 957, "PBEsol": 957, "RPBE": 918}, "methods'_range_as_%_of_their_mean": 4.2}], "light_atoms_in_r²SCAN": [{"atom": "C#1", "neighbours_Å": {"O#2": 1.44, "Zr#3": 2.167, "Zr#4": 2.24}, "principal_axes": [{"axis": "-0.51 -0.68 0.53", "force_constant_eV/Å²": 28.2, "own_wavenumber_cm⁻¹": 800, "quartiles_cm⁻¹": [620, 920, 920]}, {"axis": "0.62 0.14 0.78", "force_constant_eV/Å²": 12.5, "own_wavenumber_cm⁻¹": 532, "quartiles_cm⁻¹": [260, 570, 690]}, {"axis": "0.60 -0.72 -0.35", "force_constant_eV/Å²": 6.05, "own_wavenumber_cm⁻¹": 370, "quartiles_cm⁻¹": [280, 360, 420]}]}], "bonds_by_method_Å": {"C#1–O#2": {"r²SCAN": 1.44, "HSE06": 1.43, "PBEsol": 1.418, "RPBE": 1.44}}, "host_crystal": {"primitive_cell_Å": ["5.1534 0.0000 -0.0098", "0.0000 5.2249 0.0000", "-0.8617 0.0000 5.2606"], "supercell_matrices": {"72 sites": [[-1, 1, 1], [-1, -1, 1], [1, 0, 2]]}}, "run_times": ["r²SCAN relaxation, force constants and local modes, in VASP, in the small cell (72 atoms): 3,423 s on 16 vCPUs (AMD EPYC).", "HSE06 relaxation and displacements, in VASP, in the small cell (72 atoms): 5,233 s on 32 vCPUs (AMD EPYC).", "PBEsol relaxation and displacements, in VASP, in the small cell (72 atoms): 1,203 s on 16 vCPUs (AMD EPYC).", "RPBE relaxation and displacements, in VASP, in the small cell (72 atoms): 805 s on 16 vCPUs (Intel Xeon).", "r²SCAN single point at another spin, in VASP, in the small cell (72 atoms): 880 s on 16 vCPUs (AMD EPYC)."]}